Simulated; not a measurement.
{"property": "how strain changes a point defect's energies", "host": "4H-SiC", "formula": "SiC", "defect": "an interstitial C", "symbol": "C_i", "method": "Plane-wave PAW DFT, in a supercell of 400 sites with one k-point at Γ, Gaussian smearing of 0.01 eV and no symmetry, at 0 K and without vibrations, dispersion or spin–orbit coupling. Each charge starts from its own lowest site, structure and spin, which a search of many sites, rebonded shapes and random moves had found in r²SCAN and HSE06, without strain and with an older build. HSE06 relaxed the atoms to 0.005 eV/Å without strain, and to 0.01 at each strain of the series. DD-r²SCAN and r²SCAN each moved the atoms again, without strain. Each method has its own lattice and elastic constants, and its cutoff's middle is 390 eV in HSE06, 450 eV in DD-r²SCAN and 450 eV in r²SCAN. DD-r²SCAN is a dielectric-dependent global hybrid on r²SCAN, whose 15.1% of exact exchange is the inverse of r²SCAN's optical permittivity. G₀W₀ gives only the slope of the host's gap, on r²SCAN's orbitals and lattice and among 6×6×2 k-points. Each relaxed cell was searched for lower electronic states, with an open shell's net spin held. A strained one starts from the unstrained structure and magnetic order, so another form may come lower under strain. Dipoles come from the stress less the perfect supercell's, averaged over the defect's own symmetry. Charged formation energies have Kumagai and Oba's correction, with r²SCAN's static permittivity and its slope in the strain. Their dipoles take the band edge's own slope, in place of the program's estimated offset.", "known_error": "Against measurements, and as a share of their mean size, HSE06 missed the volumes of 12 dopants in Si, Ge, GaAs and diamond by 20% on average, the pressure shifts of 16 levels in Si, Ge, GaAs and InP by 19%, and the traceless dipoles of 6 defects in Si and diamond by 26%, with every clear sign right. Most of those levels' shifts are largely the band's own. No other host was checked, and so no oxide or nitride.", "definitions": "Strain and stress are positive in tension. The conventional cell's a lies along x and its b in the plane of x and y, and tensors are listed as xx, yy, zz, yz, xz and xy. The elastic dipole is minus the formation energy's slope in the strain, with the atoms' chemical potentials fixed. The relaxation volume is that energy's slope in the pressure, where 1 Å³ is 6.24 meV/GPa. It's the crystal's change of volume at a fixed number of sites. An atom's listed neighbours are only its nearest, and may leave out bonds that are over about a tenth longer. A charged defect's values depend on where its electrons go, and have the Fermi level tied to the valence band's top unless they name the conduction band. Where a strain splits either edge, dipoles and slopes take its mean, while the series takes the highest valence state and the lowest conduction one. Under biaxial strain the crystal is a film on the named plane with a free face, and under uniaxial stress a bar along the named direction with free sides, both by linear elasticity. Slopes are for the printed orientation under each equivalent plane or direction. The series takes at each sign the one that lowers the energy most, as if the defect could turn. Each charge is oriented and turned by itself, so the difference of two charges' printed slopes needn't be a level's. The values hold only for the printed form and its copies under the host's symmetry. Any form on an unlike site or along an unlike bond (basal instead of along c, or the reverse) wasn't strained, though it can lie close in energy and have slopes of the other sign.", "notes": ["At the charge 0: Another spin lay close in the search, so the spin is uncertain.", "By the search it can also take the charge -2 and -1, at which it wasn't strained."], "host_crystal": {"space_group": "P6_3mc", "a_b_c_Å": {"HSE06": [3.073, 3.073, 10.056], "DD-r²SCAN": [3.069, 3.069, 10.048], "r²SCAN": [3.078, 3.078, 10.077]}, "volume_per_atom_Å3": {"HSE06": 10.28, "DD-r²SCAN": 10.25, "r²SCAN": 10.33}, "bulk_modulus_GPa": {"HSE06": 233, "DD-r²SCAN": 235, "r²SCAN": 227}, "elastic_constants_in_HSE06_GPa": {"C11": 528, "C12": 115, "C13": 58, "C33": 577, "C44": 171, "C66": 207}, "band_gap_eV": {"HSE06": 3.15, "DD-r²SCAN": 3.51, "r²SCAN": 2.61}, "gap_under_pressure_meV_per_GPa": {"HSE06": 2.4, "DD-r²SCAN": 3.0, "r²SCAN": 2.2, "G₀W₀": 4.4}, "dipole_to_add_per_unit_charge_for_the_conduction_band_in_HSE06_eV": [-2.6, -2.6, 6.7, 0.0, 0.0, 0.0]}, "states": [{"charge": 2, "net_spin_μB": 0, "structure_in_HSE06": {"point_group_within_0.1_Å": "m", "in_words": "One C has 1 C at 1.25 Å and 2 Si at 1.89 to 1.91 Å, and lies 0.65 Å from a site of C, which in the perfect crystal has 4 neighbours at a mean 1.88 Å. One C has 1 C at 1.25 Å and 2 Si at 1.89 Å, and lies 0.61 Å from a site of C, which in the perfect crystal has 4 neighbours at a mean 1.88 Å. The host's other largest moves are Si by 0.36 Å, Si by 0.31 Å, Si by 0.31 Å and Si by 0.31 Å.", "nearest_atoms_Å": ["C 0.45 0.26 -0.36", "C -0.45 -0.26 0.36", "Si -1.81 0.98 0.78", "Si 1.80 1.04 0.70", "Si -0.05 -2.05 0.78", "Si 0.05 0.03 -2.21"]}, "Bader_charges_and_volumes_in_HSE06": "C -0.96 e and 10.7 Å³; C -1.01 e and 10.8 Å³; the perfect host's C -2.87 e and 16.3 Å³; the perfect host's Si +2.87 e and 4.3 Å³", "elastic_dipole_eV": {"HSE06": [21.6, 17.7, 9.0, -1.2, -2.1, 3.3], "DD-r²SCAN": [21.9, 17.9, 9.1, -1.3, -2.2, 3.5], "r²SCAN": [21.8, 17.8, 8.9, -1.3, -2.2, 3.5]}, "relaxation_volume_Å3": {"HSE06": 11.1, "DD-r²SCAN": 11.1, "r²SCAN": 11.4}, "relaxation_volume_with_the_Fermi_level_at_the_conduction_band_Å3": {"HSE06": 11.8, "DD-r²SCAN": 12.0, "r²SCAN": 12.1}, "slopes_of_the_formation_energy": {"meV_per_%_of_biaxial_strain": {"(0 0 1)": {"HSE06": -375, "DD-r²SCAN": -381, "r²SCAN": -380}}, "meV_per_%_of_strain_under_uniaxial_stress": {"[1 0 0], [1 1 0]": {"HSE06": -172, "DD-r²SCAN": -176, "r²SCAN": -177}, "[0 1 0]": {"HSE06": -101, "DD-r²SCAN": -104, "r²SCAN": -103}}}}, {"charge": 1, "net_spin_μB": 1, "structure_in_HSE06": {"point_group_within_0.04_Å": "1", "in_words": "One C has 1 C at 1.31 Å and 2 Si at 1.82 to 1.83 Å, and lies 0.65 Å from a site of C, which in the perfect crystal has 4 neighbours at a mean 1.88 Å. One C has 1 C at 1.31 Å and 2 Si at 1.83 Å, and lies 0.66 Å from a site of C, which in the perfect crystal has 4 neighbours at a mean 1.88 Å. The host's other largest moves are Si by 0.31 Å. The largest moments, in μB, are 0.32 on C and 0.24 on C.", "nearest_atoms_Å": ["C 0.45 0.26 0.39", "C -0.45 -0.26 -0.39", "Si 1.75 -0.95 0.80", "Si 0.10 2.02 0.72", "Si -1.75 -1.07 0.63", "Si -0.10 0.00 -2.17"]}, "Bader_charges_and_volumes_in_HSE06": "C -1.29 e and 11.3 Å³; C -1.24 e and 11.1 Å³", "elastic_dipole_eV": {"HSE06": [18.2, 19.7, 13.3, -0.9, 5.8, 6.8], "DD-r²SCAN": [18.6, 19.9, 13.5, -0.7, 5.9, 6.9], "r²SCAN": [18.5, 19.6, 13.1, -0.7, 5.8, 6.8]}, "relaxation_volume_Å3": {"HSE06": 11.7, "DD-r²SCAN": 11.8, "r²SCAN": 12.0}, "relaxation_volume_with_the_Fermi_level_at_the_conduction_band_Å3": {"HSE06": 12.1, "DD-r²SCAN": 12.3, "r²SCAN": 12.4}, "slopes_of_the_formation_energy": {"meV_per_%_of_biaxial_strain": {"(0 0 1)": {"HSE06": -352, "DD-r²SCAN": -361, "r²SCAN": -357}}, "meV_per_%_of_strain_under_uniaxial_stress": {"[1 0 0]": {"HSE06": -130, "DD-r²SCAN": -136, "r²SCAN": -137}, "[1 1 0]": {"HSE06": -215, "DD-r²SCAN": -219, "r²SCAN": -217}, "[0 1 0]": {"HSE06": -73, "DD-r²SCAN": -76, "r²SCAN": -76}}}}, {"charge": 0, "net_spin_μB": 2, "structure_in_HSE06": {"point_group_within_0.04_Å": "m", "in_words": "One C has 1 C at 1.36 Å and 2 Si at 1.78 Å, and lies 0.67 Å from a site of C, which in the perfect crystal has 4 neighbours at a mean 1.88 Å. One C has 1 C at 1.36 Å and 2 Si at 1.78 Å, and lies 0.69 Å from a site of C, which in the perfect crystal has 4 neighbours at a mean 1.88 Å. The largest moments, in μB, are 0.54 on C, 0.53 on C, 0.12 on Si and 0.10 on Si.", "nearest_atoms_Å": ["C -0.50 0.29 -0.36", "C 0.50 -0.29 0.36", "Si 1.74 0.92 0.77", "Si -1.78 1.03 0.63", "Si 0.08 -1.97 0.77", "Si -0.13 0.08 -2.09"]}, "Bader_charges_and_volumes_in_HSE06": "C -1.51 e and 11.7 Å³; C -1.53 e and 11.7 Å³", "elastic_dipole_eV": {"HSE06": [24.2, 15.6, 17.2, -3.7, 6.4, -7.5], "DD-r²SCAN": [24.6, 15.8, 17.8, -3.9, 6.7, -7.6], "r²SCAN": [24.1, 15.4, 17.2, -3.8, 6.6, -7.5]}, "relaxation_volume_Å3": {"HSE06": 13.1, "DD-r²SCAN": 13.2, "r²SCAN": 13.4}, "slopes_of_the_formation_energy": {"meV_per_%_of_biaxial_strain": {"(0 0 1)": {"HSE06": -364, "DD-r²SCAN": -372, "r²SCAN": -365}}, "meV_per_%_of_strain_under_uniaxial_stress": {"[1 0 0], [0 1 0]": {"HSE06": -196, "DD-r²SCAN": -201, "r²SCAN": -198}, "[1 1 0]": {"HSE06": -40, "DD-r²SCAN": -43, "r²SCAN": -41}}}}], "levels": [{"transition": "(+2/+1)", "above_the_valence_band_eV": {"HSE06": 0.95, "DD-r²SCAN": 1.03, "r²SCAN": 0.59}, "growth_of_its_distance_from_the_valence_band_meV_per_GPa": {"HSE06": 4, "DD-r²SCAN": 5, "r²SCAN": 4}, "growth_of_its_distance_from_the_conduction_band_meV_per_GPa": {"HSE06": -2, "DD-r²SCAN": -2, "r²SCAN": -2}}, {"transition": "(+1/0)", "above_the_valence_band_eV": {"HSE06": 1.51, "DD-r²SCAN": 1.55, "r²SCAN": 1.08}, "growth_of_its_distance_from_the_valence_band_meV_per_GPa": {"HSE06": 8, "DD-r²SCAN": 9, "r²SCAN": 8}, "growth_of_its_distance_from_the_conduction_band_meV_per_GPa": {"HSE06": -6, "DD-r²SCAN": -6, "r²SCAN": -6}}], "agreement_of_the_methods": "Each of the defect's volumes and slopes has 3 methods. Of the 18 that aren't close to zero, they agree on every sign, and their range is a median 2% of the largest size. They agree on the order of the charges' volumes.", "series_in_HSE06": {"hydrostatic_pressure": {"volume_change_%": [-1.5, 0.0, 1.5], "pressure_GPa": [3.6, 0.0, -3.38], "band_gap_eV": [3.154, 3.146, 3.137], "charge_+2": {"change_in_formation_energy_meV": [244, 0, -237], "the_same_at_the_conduction_band_meV": [260, 0, -255], "mean_distance_from_C_to_its_1_nearest_C_Å": [1.254, 1.255, 1.256]}, "charge_+1": {"change_in_formation_energy_meV": [259, 0, -252], "the_same_at_the_conduction_band_meV": [267, 0, -261], "mean_distance_from_C_to_its_1_nearest_C_Å": [1.304, 1.306, 1.308]}, "charge_0": {"change_in_formation_energy_meV": [289, 0, -281], "mean_distance_from_C_to_its_1_nearest_C_Å": [1.353, 1.356, 1.359]}, "(+2/+1)_above_the_valence_band_eV": [0.965, 0.95, 0.934], "(+1/0)_above_the_valence_band_eV": [1.537, 1.507, 1.478]}, "biaxial_strain_on_(0 0 1)": {"strain_%": [-2.0, -1.0, 0.0, 1.0, 2.0], "stress_GPa": [-13.71, -6.58, 0.0, 6.06, 11.62], "volume_change_per_unit_strain": 1.8, "band_gap_eV": [2.986, 3.073, 3.146, 3.145, 3.042], "rise_of_the_valence_top_beyond_its_mean_slope_meV": [14, 3, 0, 62, 158], "charge_+2": {"change_in_formation_energy_meV": [747, 376, 0, -257, -455], "the_same_at_the_conduction_band_meV": [428, 230, 0, -259, -663], "mean_distance_from_C_to_its_1_nearest_C_Å": [1.249, 1.253, 1.255, 1.256, 1.257]}, "charge_+1": {"change_in_formation_energy_meV": [707, 355, 0, -291, -546], "the_same_at_the_conduction_band_meV": [547, 282, 0, -292, -650], "mean_distance_from_C_to_its_1_nearest_C_Å": [1.3, 1.303, 1.306, 1.309, 1.311]}, "charge_0": {"change_in_formation_energy_meV": [704, 362, 0, -363, -721], "mean_distance_from_C_to_its_1_nearest_C_Å": [1.351, 1.354, 1.356, 1.359, 1.362]}, "(+2/+1)_above_the_valence_band_eV": [0.91, 0.928, 0.95, 0.916, 0.858], "(+1/0)_above_the_valence_band_eV": [1.503, 1.514, 1.507, 1.435, 1.333]}, "uniaxial_stress_along_[1 0 0]_unless_another_is_named": {"strain_%": [-1.0, 0.0, 1.0], "stress_GPa": [-5.12, 0.0, 4.87], "volume_change_per_unit_strain": 0.71, "band_gap_eV": [3.04, 3.146, 3.068], "rise_of_the_valence_top_beyond_its_mean_slope_meV": [55, 0, 50], "charge_+2": {"direction": ["[0 1 0]", null, "[1 0 0]"], "change_in_formation_energy_meV": [210, 0, -80], "the_same_at_the_conduction_band_meV": [-2, 0, -236], "mean_distance_from_C_to_its_1_nearest_C_Å": [1.254, 1.255, 1.255]}, "charge_+1": {"direction": ["[0 1 0]", null, "[1 1 0]"], "change_in_formation_energy_meV": [127, 0, -170], "the_same_at_the_conduction_band_meV": [21, 0, -248], "mean_distance_from_C_to_its_1_nearest_C_Å": [1.304, 1.306, 1.306]}, "charge_0": {"direction": ["[1 1 0]", null, "[1 0 0]"], "change_in_formation_energy_meV": [38, 0, -198], "mean_distance_from_C_to_its_1_nearest_C_Å": [1.354, 1.356, 1.357]}, "(+2/+1)_above_the_valence_band_eV": [0.866, 0.95, 0.861], "(+1/0)_above_the_valence_band_eV": [1.418, 1.507, 1.478]}}, "run_times": ["HSE06 relaxation and search for lower states of the perfect supercell, in the DFT code (400 atoms): 36 s on one H200.", "HSE06 relaxation and search for lower states, in the DFT code, 3 runs (401 atoms): 32 to 48 s each on one H200.", "HSE06 relaxations and searches for lower states under strain of the perfect supercell, in the DFT code, 4 runs (400 atoms): 63 to 113 s each on one H200.", "HSE06 relaxations and searches for lower states under strain, in the DFT code, 3 runs (401 atoms): 174 to 226 s each on one H200.", "HSE06 relaxations and searches for lower states under strain of the perfect supercell, in the DFT code (400 atoms): 61 s on one H100.", "DD-r²SCAN relaxation and search for lower states of the perfect supercell, in the DFT code (400 atoms): 45 s on one H100.", "DD-r²SCAN relaxation and search for lower states, in the DFT code, 3 runs (401 atoms): 48 to 59 s each on one H200.", "r²SCAN relaxation and search for lower states of the perfect supercell, in the DFT code (400 atoms): 122 s on 16 vCPUs (AMD EPYC).", "r²SCAN relaxation and search for lower states, in the DFT code, 3 runs (401 atoms): 173 to 255 s each on 16 vCPUs (AMD EPYC)."]}